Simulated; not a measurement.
{"material": "amorphous Ge₂₄Ga₁₃S₃₇.₈Te₂₅.₂", "family": "chalcogenide glasses", "design": {"Ge": 24, "As": 0, "Sb": 0, "Si": 0, "Ga": 13, "chalcogens": {"S": 60, "Te": 40}}, "nominal_atomic_percent": {"Ge": 24, "Ga": 13, "S": 37.8, "Te": 25.2}, "method": "One small cell of this glass, which a learned potential quenched from the melt. r²SCAN-D3 in the DFT code relaxed the atoms without spin, in a cell whose volume the potential had set, and HSE06 was run on the result. A gap lies between a cell's highest filled and lowest empty levels at Γ. The gap without tail states leaves about four orbitals per hundred atoms out of each band. The formation energy is from the elements' crystals, with no correction. The quench is many orders of magnitude faster than any real melt's, and the glass has no hydrogen or pores, so a deposited film may be denser or lighter. This composition may crystallise or unmix when it is really melted. In tests r²SCAN-D3 lowered the potential's resting cells by 20 to 75 meV/atom, so the potential's structures are approximate.", "check_against_measurements": "None of these values has been checked against measurements.", "atoms_in_the_cell": {"Ga": 12, "Ge": 19, "S": 30, "Te": 20}, "shows_crystalline_order": false, "formation_energy_ev_per_atom": -0.276, "r2scan_gap_ev": 0.519, "r2scan_gap_without_tail_states_ev": 1.064, "hse06_gap_ev": 0.924, "hse06_gap_without_tail_states_ev": 1.487, "relaxation": {"converged": true, "steps": 12, "energy_change_ev": -1.757, "largest_force_left_ev_per_angstrom": 0.048}, "structure_from_the_learned_potential": {"cubic_cell_side_angstrom": 13.196, "positions_angstrom": {"Ga": [[10.823, 13.022, 4.643], [2.431, 1.984, 8.76], [4.296, 12.639, 10.92], [9.591, 2.037, 2.05], [7.148, 11.622, 4.176], [8.034, 1.036, 6.615], [6.419, 2.48, 3.393], [12.645, 10.414, 6.345], [6.469, 13.066, 0.933], [9.634, 11.346, 1.435], [0.914, 6.609, 11.431], [7.839, 10.928, 11.351]], "Ge": [[10.698, 6.968, 7.024], [11.22, 8.417, 10.846], [12.822, 3.482, 1.353], [8.402, 7.633, 1.245], [6.194, 2.196, 9.137], [1.918, 3.222, 12.034], [1.205, 7.239, 5.785], [4.496, 9.649, 5.264], [9.244, 6.018, 8.857], [3.474, 11.748, 2.659], [12.117, 8.743, 13.139], [12.326, 4.431, 5.111], [10.884, 10.39, 9.443], [11.599, 0.758, 8.518], [0.221, 0.231, 12.009], [0.91, 0.794, 6.013], [2.8, 3.645, 5.435], [10.662, 4.923, 12.337], [6.393, 3.851, 7.182]], "S": [[8.759, 0.229, 0.847], [13.021, 12.266, 4.919], [8.46, 3.242, 6.568], [9.994, 13.054, 6.771], [2.161, 1.744, 4.424], [2.396, 0.111, 7.522], [0.179, 8.907, 4.829], [11.181, 1.757, 3.592], [12.688, 7.174, 9.757], [6.56, 10.23, 5.883], [9.456, 11.256, 3.741], [6.652, 0.598, 4.818], [13.138, 4.705, 12.367], [6.971, 0.257, 8.443], [12.693, 2.204, 6.974], [4.235, 1.729, 10.284], [10.846, 2.788, 0.229], [1.02, 1.713, 0.534], [2.77, 3.949, 7.649], [6.414, 12.719, 11.852], [8.16, 3.636, 2.607], [3.379, 11.543, 5.017], [9.674, 11.945, 10.444], [0.724, 2.12, 10.291], [2.746, 9.59, 2.126], [5.969, 11.253, 2.223], [8.521, 9.746, 0.161], [1.073, 8.198, 13.018], [12.884, 5.903, 6.975], [9.188, 7.46, 10.621]], "Te": [[2.399, 11.863, 12.428], [1.5, 5.427, 3.871], [4.466, 7.205, 12.814], [7.746, 2.988, 11.076], [0.008, 11.388, 8.753], [4.856, 1.769, 1.483], [10.956, 6.891, 1.457], [3.329, 6.01, 10.557], [6.718, 6.208, 8.212], [10.091, 3.588, 9.707], [10.013, 6.07, 4.687], [10.124, 9.627, 6.968], [6.461, 9.352, 9.798], [4.488, 8.2, 3.075], [12.17, 11.195, 0.875], [5.232, 4.425, 4.751], [3.38, 7.994, 7.018], [4.413, 10.944, 8.942], [7.561, 7.571, 3.704], [6.866, 5.925, 13.131]]}}, "structure_relaxed_by_dft": {"cubic_cell_side_angstrom": 13.196, "positions_angstrom": {"Ga": [[10.71, 12.824, 4.49], [2.368, 2.006, 8.733], [4.248, 12.648, 10.779], [9.585, 2.033, 1.904], [7.053, 11.529, 4.025], [7.977, 0.91, 6.453], [6.532, 2.477, 3.155], [12.799, 10.415, 6.551], [6.281, 13.076, 0.88], [9.554, 11.448, 1.319], [1.014, 6.86, 11.63], [7.573, 10.814, 11.236]], "Ge": [[11.034, 6.813, 7.074], [11.131, 8.414, 10.937], [12.842, 3.369, 1.542], [8.098, 7.705, 1.156], [6.215, 2.172, 8.933], [2.007, 3.29, 12.12], [1.512, 7.206, 6.011], [4.638, 9.629, 5.334], [9.519, 5.999, 8.905], [3.28, 11.714, 2.784], [11.905, 8.845, 0.032], [12.66, 4.37, 5.321], [10.78, 10.334, 9.513], [11.158, 0.572, 8.41], [0.225, 0.429, 12.087], [0.749, 0.76, 6.039], [2.816, 3.592, 5.339], [11.0, 4.883, 12.282], [6.668, 3.859, 7.099]], "S": [[8.604, 0.259, 0.784], [12.974, 12.155, 4.943], [8.6, 3.056, 6.412], [9.835, 12.751, 6.607], [1.908, 1.77, 4.382], [2.284, 0.11, 7.503], [0.604, 8.984, 5.129], [11.204, 1.449, 3.356], [12.665, 7.169, 9.991], [6.722, 10.289, 5.883], [9.37, 11.131, 3.603], [6.803, 0.582, 4.533], [0.205, 4.833, 12.657], [6.679, 0.201, 8.134], [12.42, 1.993, 7.031], [4.275, 1.823, 10.113], [11.001, 2.731, 0.172], [1.118, 1.78, 0.706], [2.644, 3.942, 7.519], [6.323, 12.671, 11.792], [8.3, 3.695, 2.554], [3.544, 11.503, 5.108], [9.442, 11.85, 10.359], [0.767, 2.285, 10.323], [2.606, 9.576, 2.359], [5.812, 11.233, 2.139], [8.45, 9.845, 0.053], [0.831, 8.302, 0.127], [13.168, 5.926, 7.242], [9.174, 7.316, 10.724]], "Te": [[2.4, 12.09, 12.438], [1.676, 5.587, 3.93], [4.293, 7.795, 0.096], [7.786, 2.965, 10.937], [13.02, 11.601, 8.914], [4.884, 1.971, 1.271], [10.635, 6.97, 1.369], [3.369, 6.597, 10.729], [7.143, 6.295, 7.837], [10.137, 3.509, 9.648], [10.43, 5.795, 4.839], [10.315, 9.412, 6.989], [6.172, 9.2, 9.851], [4.507, 8.117, 3.126], [12.09, 11.225, 0.987], [5.328, 4.278, 4.804], [3.773, 7.69, 7.163], [4.218, 10.904, 8.885], [7.536, 7.769, 3.594], [6.542, 6.22, 12.928]]}}, "run_times": ["a learned potential's quench at 0.5 K/ps in LAMMPS, 4 melts to a run, 4 runs (400 to 401 atoms): 5,270 to 5,326 s each on 4 vCPUs (AMD EPYC).", "a learned potential's quench of 6 small cells in LAMMPS (79 atoms): 298 s on 4 vCPUs (Intel Xeon).", "r²SCAN-D3 relaxation, 6 runs (79 to 81 atoms): 78 to 659 s each on 16 vCPUs (AMD EPYC, Intel Xeon).", "r²SCAN-D3 single point, 6 runs (79 to 81 atoms): 8 to 22 s each on 16 vCPUs (AMD EPYC, Intel Xeon).", "HSE06 single point, 6 runs (79 to 81 atoms): 25 to 54 s each on 16 vCPUs (AMD EPYC, Intel Xeon)."]}